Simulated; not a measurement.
{"material": "Pnma LaInO₃(001) on Immm RbO(001)", "family": "junctions of semiconductors and insulators", "design": {"substrate": "RbO", "film": "LaInO3", "fit": 1}, "method": "Our DFT code. r²SCAN+rVV10 with PAW at 480 eV and a dipole correction, on two stoichiometric slabs that meet at one interface, in vacuum. A metal's slab is about 12 Å thick, and another's about 18 to 22 Å, or less in the densest crystals. The learned potential PET-MAD, with D3, thins the strained film, relaxes each slab's far face, and searches the placings of a few stored endings. It moves a magnetic metal, and some other magnets, only as a whole, and those thin as a usual metal does. For up to three pairs of endings, DFT then relaxes up to 6 Å on each side of the interface, with the rest of the film rigid, and the same atoms of each slab alone. The values are those of the pair with the highest work of separation less the cost of its two cuts, which is the potential's less what the bare slabs gain in DFT. Band edges are the unstrained bulk crystals' in HSE06, plus spin–orbit shifts from r²SCAN in VASP where an element is as heavy as Cu (in a magnet, only with Se, Br, Te or I). They are lined up by the atoms' potentials in each slab's middle, and followed to the interface along any field there. Where a metal's carriers enter r²SCAN's own bands, they are read just behind the relaxed atoms. The crystals were relaxed once beforehand in VASP's r²SCAN+rVV10, and PET-MAD ranked their faces.", "check_against_measurements": {"summary": "The valence offsets were compared with published measurements on 103 pairs, whatever face was measured, and the conduction offsets on 40, many of them derived from measured gaps. They were 0.91 and 0.93 eV off (root mean square). Half of the valence offsets were within 0.38 eV, but 19 missed by over 1 eV, and the worst by 3.9 eV. Sorted afterwards, those with a face that is said to be made neutral by a partly filled plane, or with a warning of a field, did no better than predicting no change, and those with a gap of over 6 eV were about 1.2 eV off. The work and the dipole are unchecked. About a fifth of the library was added after this comparison: most of its magnets, ordered alloys and semimetals, every crystal of over 24 atoms, and those with Pr, Nd or a noble gas.", "properties": {"valence offset": {"bar": "missed, with a mean error in a change of 0.92 eV, against a bar of 0.35 and 1.76 for predicting no change", "least_change_taken_as_resolved": "0.95 eV"}, "conduction offset": {"bar": "missed, with a mean error in a change of 0.70 eV, against a bar of 0.35 and 1.42 for predicting no change", "least_change_taken_as_resolved": "0.95 eV"}}}, "known_limit": "Our DFT code often warns that a k-mesh, which is shifted off Γ, lacks the crystal's symmetry. For 107 bulk crystals with that warning, the HSE06 gaps were within 0.1 eV of VASP's. Its effect on the slabs is untested.", "no_result": "The electrons did not reach self-consistency.", "run_times": ["structure search with the learned potential PET-MAD and D3 (118 atoms): 307 s on 16 vCPUs (AMD EPYC).", "r²SCAN+rVV10 potentials and edges of a bulk crystal in our DFT code, 2 runs (4 to 20 atoms): 5 to 13 s each on 16 vCPUs (AMD EPYC).", "HSE06 band edges of a bulk crystal in our DFT code (4 atoms): 6 s on 16 vCPUs (AMD EPYC).", "HSE06 band edges of a bulk crystal in our DFT code (20 atoms): 16 s on 60 vCPUs (AMD EPYC).", "r²SCAN+rVV10 relaxation of a slab in our DFT code (48 atoms): 363 s on 16 vCPUs (AMD EPYC).", "r²SCAN+rVV10 relaxation of a slab in our DFT code (70 atoms): 77 s on 16 vCPUs (Intel Xeon).", "r²SCAN+rVV10 single point of a slab in our DFT code (48 atoms): 79 s on 16 vCPUs (AMD EPYC).", "r²SCAN+rVV10 single point of a slab in our DFT code (70 atoms): 57 s on 16 vCPUs (Intel Xeon)."]}